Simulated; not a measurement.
{"series": "Ordered monolayers: R = undecyl; bare α-Al₂O₃(0001); 3.41 molecules per nm²", "what_changes": "the head", "about": "These values are gathered from the members' own records, and the series may have further members that aren't given here. A pair of members is compared in the methods that have both. The methods disagree on it if two put it in opposite orders, each by more than any stated margin, and it's otherwise too close to tell if one is within that margin. Signs are counted likewise. A percentage is null where the mean size is within the margin. Agreement between methods doesn't show that they're right.", "quantities": [{"quantity": "the energy of the equation, per molecule, in eV", "methods_and_checks": ["Plane-wave PAW DFT in VASP 6.6.1, at 0 K with no vibrations. rev-vdW-DF2 relaxed the structures, and r²SCAN+rVV10, optB88-vdW and BEEF-vdW are single points on those. These calculations missed our marks against measured monolayers, as their changes of work function are off by 69 to 87%, mostly too negative, and their energies are unchecked. A second, harder search of 55 random layers found a packing over 0.1 eV lower for 3 of them, by up to 0.3 eV (16%). It moved their changes of work function, which depend strongly on the packing, by about 0.14 eV (12%) on average, and by up to 1.6 eV."], "members": [{"member": "R–COOH → RCOO* + H*", "rev-vdW-DF2": -3.12, "r²SCAN+rVV10": -3.21, "optB88-vdW": -3.62, "BEEF-vdW": -2.86}, {"member": "R–PO(OH)₂ → RPO₃H* + H*", "note": "Protons moved as it relaxed. In each cell the molecules have given 3 to the face, where by the equation they give 2. The values are of the relaxed structure. One of the face's Al has moved by 1.9 Å under the layer, and the values include that change of the face.", "rev-vdW-DF2": -4.45, "r²SCAN+rVV10": -4.64, "optB88-vdW": -4.97, "BEEF-vdW": -4.0}, {"member": "R–SH → RS* + H*", "rev-vdW-DF2": -2.23, "r²SCAN+rVV10": -2.31, "optB88-vdW": -2.66, "BEEF-vdW": -1.94}], "agreement": {"margin": 0.1, "all methods": {"on_each_member's_sign": {"agree": 3, "disagree": 0}, "on_each_pair's_order": {"agree": 3, "disagree": 0}}, "r²SCAN+rVV10 against rev-vdW-DF2": {"on_each_member's_sign": {"agree": 3, "disagree": 0}, "on_each_pair's_order": {"agree": 3, "disagree": 0}, "mean_difference": -0.12, "mean_absolute_difference_as_percent_of_the_mean_size": 3.7, "mean_absolute_difference_in_changes_between_members_as_percent_of_their_mean_size": 5.0}, "optB88-vdW against rev-vdW-DF2": {"on_each_member's_sign": {"agree": 3, "disagree": 0}, "on_each_pair's_order": {"agree": 3, "disagree": 0}, "mean_difference": -0.483, "mean_absolute_difference_as_percent_of_the_mean_size": 14.8, "mean_absolute_difference_in_changes_between_members_as_percent_of_their_mean_size": 4.1}, "BEEF-vdW against rev-vdW-DF2": {"on_each_member's_sign": {"agree": 3, "disagree": 0}, "on_each_pair's_order": {"agree": 3, "disagree": 0}, "mean_difference": 0.333, "mean_absolute_difference_as_percent_of_the_mean_size": 10.2, "mean_absolute_difference_in_changes_between_members_as_percent_of_their_mean_size": 8.6}}}, {"quantity": "the change of work function, in eV", "methods_and_checks": ["Plane-wave PAW DFT in VASP 6.6.1, at 0 K with no vibrations. rev-vdW-DF2 relaxed the structures, and r²SCAN+rVV10, optB88-vdW and BEEF-vdW are single points on those. These calculations missed our marks against measured monolayers, as their changes of work function are off by 69 to 87%, mostly too negative, and their energies are unchecked. A second, harder search of 55 random layers found a packing over 0.1 eV lower for 3 of them, by up to 0.3 eV (16%). It moved their changes of work function, which depend strongly on the packing, by about 0.14 eV (12%) on average, and by up to 1.6 eV."], "members": [{"member": "R–COOH → RCOO* + H*", "rev-vdW-DF2": -0.92, "r²SCAN+rVV10": -0.89, "optB88-vdW": -0.91, "BEEF-vdW": -0.84}, {"member": "R–PO(OH)₂ → RPO₃H* + H*", "note": "Protons moved as it relaxed. In each cell the molecules have given 3 to the face, where by the equation they give 2. The values are of the relaxed structure. One of the face's Al has moved by 1.9 Å under the layer, and the values include that change of the face.", "rev-vdW-DF2": -0.57, "r²SCAN+rVV10": -0.5, "optB88-vdW": -0.57, "BEEF-vdW": -0.48}, {"member": "R–SH → RS* + H*", "rev-vdW-DF2": 0.93, "r²SCAN+rVV10": 1.06, "optB88-vdW": 0.94, "BEEF-vdW": 1.02}], "agreement": {"margin": 0.3, "all methods": {"on_each_member's_sign": {"agree": 3, "disagree": 0}, "on_each_pair's_order": {"agree": 3, "disagree": 0}}, "r²SCAN+rVV10 against rev-vdW-DF2": {"on_each_member's_sign": {"agree": 3, "disagree": 0}, "on_each_pair's_order": {"agree": 3, "disagree": 0}, "mean_difference": 0.0767, "mean_absolute_difference_as_percent_of_the_mean_size": 9.5, "mean_absolute_difference_in_changes_between_members_as_percent_of_their_mean_size": 5.4}, "optB88-vdW against rev-vdW-DF2": {"on_each_member's_sign": {"agree": 3, "disagree": 0}, "on_each_pair's_order": {"agree": 3, "disagree": 0}, "mean_difference": 0.00667, "mean_absolute_difference_as_percent_of_the_mean_size": 0.8, "mean_absolute_difference_in_changes_between_members_as_percent_of_their_mean_size": 0.5}, "BEEF-vdW against rev-vdW-DF2": {"on_each_member's_sign": {"agree": 3, "disagree": 0}, "on_each_pair's_order": {"agree": 3, "disagree": 0}, "mean_difference": 0.0867, "mean_absolute_difference_as_percent_of_the_mean_size": 10.7, "mean_absolute_difference_in_changes_between_members_as_percent_of_their_mean_size": 0.5}}}]}